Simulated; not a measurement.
{"reaction": "IrCp(CO)2 + AlH3 → IrH(CO)2 + AlH2Cp", "what": "Exchange of ligands in the gas: Cp on Ir changes places with H on the Al of AlH3.", "abbreviations": {"Cp": "cyclopentadienyl, C5H5"}, "about": "One reaction of two uncharged molecules in the gas. The first is a precursor for atomic layer or chemical vapour deposition, a fragment of one or the product of its earlier exchanges, and the other a co-reactant, etchant, by-product or radical that it may meet. Such reactions run where doses overlap, and are only analogues of those on a surface. The reaction was listed by rule, so the same pair may react faster in another way, and its molecules may never have been made. Each is taken as a monomer, though some, such as BH3 and many of Al's, dimerise. Formulas show which atoms are joined, and no multiple bonds.", "method": {"program": "PySCF 2.15.1, in Gaussian basis sets with density fitting. Elements beyond Kr have scalar-relativistic core potentials, and lighter ones no relativity.", "search": "The learned potential OrbMol-v2 searched each molecule's shapes, conformers and spins. It sought the path from random guesses with the bonds half made, and by drawing the free molecules together, and followed each saddle down on both sides. Isomers of one complex are taken to interconvert freely.", "structures": "The lowest few forms of each molecule and the lowest path's saddles were relaxed in ωB97X-D3(BJ), in def2-TZVP with def2-SVP on C and H. So were that path's intermediates, and the reactants' complex and the deepest one where the potential binds them by over 34 kJ/mol, in one whole spin. That functional also gave the harmonic vibrations (by finite differences), the dipoles, the Mayer bond orders and the Hirshfeld charges, whose free atoms are spherical, spin-restricted Hartree–Fock ones.", "energies": "Single points on those structures in def2-TZVPD, with no counterpoise correction. ωB97M-V is the main method, and each molecule has the spin that is lowest in it. Open shells are unrestricted, and so is a singlet saddle, pair's complex or molecule with a partly filled d shell, where ωB97X-D3(BJ) finds that lower. Those states were tested for stability only in that functional, from which the others start. The d⁰ molecules of Cr, Ru and Os were tested too, unless a doubt says otherwise, but are taken as open shells only where all four functionals prefer that by 8 kJ/mol or more, since exact exchange favours it. Other singlet molecules are restricted and untested. r²SCAN has no exact exchange, and usually puts barriers too low. Spin–orbit coupling is left out, but for the levels of free O, OH and halogen atoms, which are from separate first-order PBE0 runs in our DFT code.", "CCSD(T)": "On restricted Hartree–Fock orbitals with a frozen core, in def2-TZVPP, plus MP2's change on going to def2-QZVPP. It isn't extrapolated to a complete basis. Transition metals' outer s and p shells, and the d shells of Ga to Br and In to I, are correlated in these valence bases with no counterpoise correction, which overbinds their saddles and complexes (by up to 26 kJ/mol, or 39%, in a few tests in MP2).", "thermal_terms": "Ideal gases at 1 bar, of rigid rotors with unscaled harmonic vibrations, each in one conformer. The entropy of modes under about 100 cm⁻¹ is damped by Grimme's formula. All the methods share these terms.", "rates": "Transition-state theory from the free reactants over each saddle, with Eckart's tunnelling. That is in series with their meeting, as hard spheres 5 Å across, and with the products' parting, by detailed balance with such a meeting (or for a single product, with its falling apart at kT/h). They're forward rates, in the limit of high pressure, with any complex in a steady state. An error of 10 kJ/mol changes one eightfold at 300 °C. The shared entropies' error can be tenfold too, and isn't in the spread."}, "known_errors": ["Against measurements on small molecules, ωB97M-V missed three of our five marks. Its reaction enthalpies are off by 7 kJ/mol on average (8%) in 27 cases with no transition metal, which passed, and by 20 (24%) in 14 with one, which missed. Its 16 rates of abstraction are off threefold on average, which passed. Its 12 other rates are off twentyfold, and their changes between like cases by 106%, which missed. The worst are its only two of transition metals: Ti(NMe2)4 with NH3 is ten million times too slow, for no known reason, and Fe(CO)4 with H2, which changes spin, 20,000 times too fast. Its 20 activation energies are off by 7 kJ/mol (42%), which missed. In that order CCSD(T), which lacks that Ti case, is off by 6%, 16%, elevenfold, eightfold and 21%. Four more cases have no calculated rate. Nearly all the rates are of silanes and germanes, and none is of Mo, W, Ru, Rh or Ir, nor of an exchange between centres, a silylation, an addition to an oxo or a transfer of O.", "In 47 random cases with a rate, most of them small, a separate search from other random starts gave one over ten times higher in 1 (2%), by 300,000 times, and over ten times lower in 2.", "DFT refines only the potential's lowest saddle for a stage, unless that fails. "], "molecules": {"IrCp(CO)2": {"spin": "singlet", "reacting_bonds": ["Ir–C 2.24 Å, order 0.39; summed over that group's 5 donor atoms, 1.81"], "charges_e": ["Ir +0.04"], "dipole_D": 3.57, "symmetry_number": 1}, "AlH3": {"spin": "singlet", "reacting_bonds": ["Al–H 1.59 Å, order 0.95"], "charges_e": ["Al +0.49"], "dipole_D": 0.0, "symmetry_number": 6}, "IrH(CO)2": {"spin": "singlet", "reacting_bonds": ["Ir–H 1.54 Å, order 0.97"], "charges_e": ["Ir -0.01"], "dipole_D": 1.49, "symmetry_number": 1}, "AlH2Cp": {"spin": "singlet", "reacting_bonds": ["Al–C 2.23 Å, order 0.35; summed over that group's 5 donor atoms, 1.88"], "charges_e": ["Al +0.40"], "dipole_D": 1.88, "symmetry_number": 1}}, "reaction_enthalpy_at_298_K_kJ_mol": {"ωB97M-V": 118.5, "PW6B95-D3(BJ)": 104.5, "PBE0-D3(BJ)": 109.7, "r²SCAN-D4": 102.3, "CCSD(T)": 137.8, "range": "35.5 kJ/mol, 31% of their mean size", "signs": "agree"}, "of_which_zero_point_kJ_mol": 3.0, "reaction_entropy_at_298_K_J_mol_K": 46.0, "ωB97M-V_reaction_free_energy_at_1_bar_kJ_mol": {"100 °C": 101.2, "200 °C": 96.3, "300 °C": 91.4, "400 °C": 86.5}, "paths": [{"whole_spin": "singlet", "tries": 64, "path": "The lowest found. A lower one may exist.", "stages": [{"saddle_between": "the reactants' complex and an intermediate with both the old and the new bonds, by descents on the potential, whose saddle is like this one", "imaginary_mode_cm-1": "322i", "enthalpy_over_the_free_reactants_at_298_K_kJ_mol": {"ωB97M-V": 38.3, "PW6B95-D3(BJ)": 31.5, "PBE0-D3(BJ)": 28.8, "r²SCAN-D4": 26.5, "range": "11.8 kJ/mol, 38% of their mean size", "signs": "agree"}, "of_which_zero_point_kJ_mol": 4.0, "entropy_at_298_K_J_mol_K": -154.3, "parting": ["Ir–C 2.15 Å, order 0.48; summed over that group's 5 donor atoms, 1.61", "Al–H 1.61 Å, order 0.83"], "forming": ["Ir–H 2.29 Å, order 0.08", "Al–C 2.40 Å, order 0.28; summed over that group's 5 donor atoms, 0.40"], "other_bonds_between_the_two": ["Ir–Al 2.95 Å, order 0.17"], "charge_on_the_first_reactants_atoms_e": 0.22, "structure_Å": "Ir 0.00 0.00 0.00; C -0.89 -0.14 2.60; H -1.42 -0.79 3.31; C -1.31 1.10 2.15; H -2.31 1.52 2.26; C -0.20 1.73 1.44; H -0.21 2.76 1.08; C 0.98 0.94 1.67; H 2.02 1.24 1.50; C 0.51 -0.32 2.15; H 1.14 -1.15 2.47; C 0.73 -1.54 -0.77; O 1.23 -2.48 -1.19; C -0.28 0.79 -1.71; O -0.41 1.31 -2.71; Al -2.42 -1.25 1.12; H -2.18 -0.62 -0.34; H -3.74 -0.73 1.86; H -1.91 -2.73 1.42"}, {"no_saddle_in_DFT": "The potential has one between an intermediate with both the old and the new bonds and the products' complex. DFT converged one from it, but its descents didn't reach those minima.", "electronic_energy_of_the_potentials_saddle_over_the_free_reactants_kJ_mol": {"ωB97M-V": -53.3, "PW6B95-D3(BJ)": -39.9, "PBE0-D3(BJ)": -60.0, "r²SCAN-D4": -60.2, "range": "20.3 kJ/mol, 38% of their mean size", "signs": "agree"}}], "lowest_complexes_found": [{"what": "the reactants' complex", "enthalpy_over_the_free_reactants_at_298_K_kJ_mol": {"ωB97M-V": -81.6, "PW6B95-D3(BJ)": -79.4, "PBE0-D3(BJ)": -82.5, "r²SCAN-D4": -80.3, "range": "3.1 kJ/mol, 4% of their mean size", "signs": "agree"}, "entropy_at_298_K_J_mol_K": -156.4, "parting": ["Ir–C 2.23 Å, order 0.42; summed over that group's 5 donor atoms, 1.85", "Al–H 1.61 Å, order 0.93"], "forming": ["Ir–H 3.34 Å, order 0.00", "Al–C 3.15 Å, order 0.08"], "other_bonds_between_the_two": ["Ir–Al 2.66 Å, order 0.46"], "charge_on_the_first_reactants_atoms_e": 0.42}, {"what": "an intermediate with both the old and the new bonds", "enthalpy_over_the_free_reactants_at_298_K_kJ_mol": {"ωB97M-V": -55.9, "PW6B95-D3(BJ)": -62.4, "PBE0-D3(BJ)": -70.7, "r²SCAN-D4": -76.9, "range": "21.0 kJ/mol, 32% of their mean size", "signs": "agree"}, "entropy_at_298_K_J_mol_K": -145.8, "parting": ["Ir–C 2.30 Å, order 0.39; summed over that group's 5 donor atoms, 0.76", "Al–H 1.84 Å, order 0.34"], "forming": ["Ir–H 1.67 Å, order 0.57", "Al–C 2.13 Å, order 0.53; summed over that group's 5 donor atoms, 0.82"], "other_bonds_between_the_two": ["Ir–Al 2.62 Å, order 0.43"], "charge_on_the_first_reactants_atoms_e": 0.1}]}], "rates": {"°C": [100, 200, 300, 400], "log10_rate_constant_cm3_per_molecule_and_s": {"ωB97M-V": [-23.7, -20.2, -18.0, -17.1], "PW6B95-D3(BJ)": [-21.8, -18.7, -17.1, -16.5], "PBE0-D3(BJ)": [-22.5, -19.2, -17.2, -16.3], "r²SCAN-D4": [-21.5, -18.4, -16.8, -16.1], "range": [2.2, 1.8, 1.2, 1.0]}, "ωB97M-V_log10_chance_per_collision": [-14.4, -10.8, -8.8, -7.8], "ωB97M-V_limited_at_300_°C_by": "the products' parting, so this is only a ceiling, and the need to line up can make the real rate far lower", "ωB97M-V_tunnelling_factor_at_the_highest_saddle": [1.0, 1.0, 1.0, 1.0]}, "doubts": ["Some of these results are doubtful; see the notes after them."], "notes_on_the_results": {"doubts": ["A stage of the singlet path has no saddle in DFT, and its rate takes that stage to be no bottleneck."]}, "run_times": ["search over shapes, conformers and spins, with the learned potential OrbMol-v2, 4 runs (4 to 15 atoms): 13 to 77 s each on 4 vCPUs (AMD EPYC, Intel Xeon).", "ωB97X-D3(BJ) relaxations and vibrations, and single points in four functionals, in PySCF (15 atoms): 1,219 s on 8 vCPUs (Intel Xeon).", "ωB97X-D3(BJ) relaxations and vibrations, and single points in four functionals, in PySCF, 2 runs (4 to 13 atoms): 15 to 369 s each on 4 vCPUs (AMD EPYC, Intel Xeon).", "ωB97X-D3(BJ) relaxations and vibrations, and single points in four functionals, in PySCF (6 atoms): 769 s on 16 vCPUs (AMD EPYC).", "search for a reaction's path, with the learned potential OrbMol-v2 (19 atoms): 873 s on 16 vCPUs (AMD EPYC).", "ωB97X-D3(BJ) saddle search and vibrations, and single points in four functionals, in PySCF, 2 runs (19 atoms): 1,683 to 8,951 s each on 8 vCPUs (AMD EPYC).", "ωB97X-D3(BJ) relaxation of a complex, its vibrations, and single points in four functionals, in PySCF, 2 runs (19 atoms): 1,690 to 2,539 s each on 8 vCPUs (AMD EPYC).", "CCSD(T) in a triple-zeta basis, and MP2 in that and a quadruple-zeta one, in PySCF (15 atoms): 4,199 s on 32 vCPUs (AMD EPYC).", "CCSD(T) in a triple-zeta basis, and MP2 in that and a quadruple-zeta one, in PySCF (4 atoms): 7 s on 4 vCPUs (AMD EPYC).", "CCSD(T) in a triple-zeta basis, and MP2 in that and a quadruple-zeta one, in PySCF, 2 runs (6 to 13 atoms): 306 to 626 s each on 8 vCPUs (AMD EPYC, Intel Xeon)."]}